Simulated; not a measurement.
{"property": "local vibrational modes of a defect", "host": "zinc-blende CdTe", "formula": "CdTe", "defect": "P on a site of Te", "symbol": "P_Te", "charge": "-1", "space_group_of_the_host": "F-43m", "series": ["Local modes of an atom on a site of Te in zinc-blende CdTe", "Local modes of P_Te in zinc-blende CdTe, by charge", "Local modes of P_Te(-1) across hosts"], "method": "Every value is calculated by DFT, and not measured, in the plane-wave PAW program VASP 6.6.1, and is in the meta-GGA r²SCAN unless it's under another method's name. The cell has 64 sites, on the lattice of r²SCAN in our DFT code, with a shifted 2×2×2 k-mesh, a cutoff of 500 eV and the PAW files Cd_GW, P_GW and Te_GW. Its charge has a uniform background, and its forces no correction for that. Each run began with a rough one in PBEsol, from neutral atoms, whose mismatch in charge can set off a BRMIX warning there. The form and spin that it starts from were the lowest at this charge in HSE06, in a search of many sites, shapes and spins in our DFT code, on an earlier build, in which this charge is stable for some Fermi levels. That leaves out states whose carrier spreads into the host's bands. Such a search misses a lower form in about 4% of cases. r²SCAN relaxed that start, and moved the light atom (P#1) by ±0.02 Å along three axes. The other force constants began as the perfect supercell's in r²SCAN, with guessed springs for new bonds. Those that a local mode needs were then calculated, by further moves along it, until at least 95% of it lay along calculated moves. That analysis is by our own code. To compare methods, r²SCAN, the screened hybrid HSE06 and the GGAs PBEsol and RPBE were each set to relax the defect in a cell of 64 sites with one k-point, and to move it there along the highest of those modes, up to three (only the highest of a degenerate set), allowing for a small change in their shape. All keep that one lattice. Each method's own would change its values. There is no dispersion term, spin–orbit coupling, temperature or zero-point expansion of the lattice.", "lab_check": "For modes of heavier atoms, r²SCAN passed a check against 45 measured lines in semiconductors, with none in an oxide. It found no mode for one. Its harmonic values of the rest were 2.0% off on average and 9% at worst, and its changes between defects in one host were 8% off, with the right sign in 269 of the 270 that were over 3%. HSE06 was about 2% off, and PBEsol and RPBE 3 to 4% too low. Over both H and heavier atoms, 45 isotope shifts were 4.6% off. Most of the measured lines were read in abstracts, reviews and tables, and no mode in a gap of the host's bands was among them.", "known_error": "No larger cell was tried in this host. In silicon, a cell of this size with this k-mesh mostly gave wavenumbers up to 3% lower than one of 216 sites, and another structure for H beside Pt or Ag. Harder PAW files at 950 eV changed 115 defects' modes by 0.5% on average and 7% at most. Moving every atom changed three defects' by at most 0.2%. A mode near a band's edge can count as local in one cell and not in another, and one can be missed if it's weakly localised, above all in a gap, or if it lies mostly on a displaced neighbour. Under 1,000 cm⁻¹ HSE06's values, which come from its forces, are now and then rough. ", "definitions": "A local mode here lies outside the perfect crystal's phonon bands (over 1% above their top, or in a gap and 2.5% clear of them), and has at least 30% of its kinetic energy on the light atoms and their neighbours. The defect's other atoms may have modes of their own, which are given apart, and only where they were calculated and lie over 2% above the bands. The point group is that of the atoms within about 3 Å of the defect, to 0.05 Å. Modes that it makes degenerate are given as one, at their mean, since the cell's shape and its k-points can split them, and can lower the point group too. Wavenumbers are harmonic unless they're called anharmonic, and are for each element's commonest isotope. Whether a mode shows in infrared absorption or Raman scattering isn't calculated. A light atom's force constants and own wavenumbers are with every other atom held, along its three principal axes, and aren't lines of a spectrum. Its quartiles are those of the wavenumbers among which its kinetic energy along that axis is shared once all atoms move. Inside the host's bands these are rough, since they rest mostly on the perfect crystal's force constants, and are no sharp lines. A small v is a vacancy.", "structure_in_r²SCAN": {"shape": "One P lies on a 4-fold site of Te, with 4 Cd at 2.51 Å.", "point_group": "Td", "atoms_Å": {"P#1": "0.000 0.000 0.000", "Cd#2": "1.444 -1.453 1.453", "Cd#3": "-1.455 -1.448 -1.448", "Cd#4": "-1.456 1.447 1.448", "Cd#5": "1.445 1.452 -1.453"}, "largest_force_left_eV/Å": 0.003}, "electrons_in_r²SCAN": {"net_spin_μB": 0, "least_gap_within_one_spin_at_the_k_point_eV": 2.04, "energies_of_other_net_spins_above_it_unrelaxed_with_64_sites_and_one_k_point_eV": {"2 μB": 1.96}}, "top_of_the_host's_phonon_bands_in_r²SCAN": "158 cm⁻¹, from the force constants of a perfect cell of 216 sites. Those lack the long-range field of the longest longitudinal optical waves, which may lie higher, or in a gap. Without that field a gap among the optical bands can also close, and a mode in it then isn't listed.", "local_modes": [{"r²SCAN_wavenumber_cm⁻¹": 305, "degeneracy": 3, "split_in_this_cell_into_cm⁻¹": [305, 305, 304], "lies": "93% above the host's phonon bands", "shares_of_its_kinetic_energy": {"P#1": 0.88, "Cd#2": 0.03, "Cd#3": 0.03, "Cd#4": 0.03, "Cd#5": 0.03}, "by_method_with_64_sites_and_one_k_point_cm⁻¹": {"r²SCAN": 304, "HSE06": 306, "PBEsol": 293, "RPBE": 303}, "methods'_range_as_%_of_their_mean": 4.1}], "light_atoms_in_r²SCAN": [{"atom": "P#1", "neighbours_Å": {"Cd#5": 2.512, "Cd#2": 2.512, "Cd#4": 2.512, "Cd#3": 2.512}, "principal_axes": [{"axis": "-0.05 -0.70 0.71", "force_constant_eV/Å²": 9.4, "own_wavenumber_cm⁻¹": 287, "quartiles_cm⁻¹": [310, 310, 310]}, {"axis": "0.99 -0.11 -0.04", "force_constant_eV/Å²": 9.35, "own_wavenumber_cm⁻¹": 287, "quartiles_cm⁻¹": [300, 300, 300]}, {"axis": "0.11 0.71 0.70", "force_constant_eV/Å²": 9.32, "own_wavenumber_cm⁻¹": 286, "quartiles_cm⁻¹": [300, 300, 300]}]}], "bonds_by_method_with_64_sites_and_one_k_point_Å": {"mean from P#1 to Cd#5, Cd#2, Cd#4 and Cd#3": {"r²SCAN": 2.512, "HSE06": 2.517, "PBEsol": 2.517, "RPBE": 2.514}}, "host_crystal": {"primitive_cell_Å": ["3.2787 -3.2787 0.0000", "-3.2787 0.0000 -3.2787", "3.2787 3.2787 0.0000"], "supercell_matrices": {"64 sites": [[-2, -4, -2], [-2, 0, 2], [-2, 0, -2]]}}, "run_times": ["r²SCAN relaxation, force constants and local modes, in VASP, in the small cell, on a 2×2×2 k-mesh (64 atoms): 3,344 s on 32 vCPUs (Intel Xeon).", "r²SCAN relaxation and displacements, in VASP, in the small cell (64 atoms): 565 s on 32 vCPUs (AMD EPYC).", "HSE06 relaxation and displacements, in VASP, in the small cell (64 atoms): 1,796 s on 32 vCPUs (AMD EPYC).", "PBEsol relaxation and displacements, in VASP, in the small cell (64 atoms): 244 s on 32 vCPUs (Intel Xeon).", "RPBE relaxation and displacements, in VASP, in the small cell (64 atoms): 306 s on 32 vCPUs (AMD EPYC).", "r²SCAN single point at another spin, in VASP, in the small cell (64 atoms): 143 s on 32 vCPUs (Intel Xeon)."]}